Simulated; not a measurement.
{"formula": "Ba4SrIr3O12", "space_group": "C2/m", "property": "Bader charges", "method": {"name": "r²SCAN, with Bader's analysis of the density", "program": "our DFT code", "known_error": "In our tests on over 100 crystals, our DFT code's and VASP's mean charges of an element differed by 0.01 e in the median, and by about 0.3 e at most, in perchlorates, where our DFT code's match a calculation with all the electrons."}, "notes": ["Sites are numbered by element in the order of the structure's list, and are given only where an element's atoms differ by 0.05 e or more.", "A Bader charge is not an oxidation state: in a salt it's usually smaller, and in an alloy it also counts how the atoms share the space.", "Our own script averages the atoms' charges, and gives any maximum of the density on a bond between two like atoms of a non-metal or metalloid to those atoms.", "Electrons between the atoms, as in an electride, count as an atom's unless the density has a maximum there.", "The values leave out spin–orbit coupling.", "The remaining notes are on the crystal's structure and ground state.", "Without a U, r²SCAN can turn an insulating oxide or halide with moments into a metal.", "The magnetic orders were compared without spin–orbit coupling, which is strong on Ir, and can change which is lowest.", "r²SCAN can give a metal moments that are too large, or that the real one lacks, and can choose the wrong order."], "values": {"mean_charges_e": {"Ba": 1.63, "Sr": 1.58, "Ir": 1.83, "O": -1.13}, "charges_of_unlike_sites_e": {"Ir1": 1.6, "Ir2": 1.94, "O1": -1.13, "O2": -1.1, "O3": -1.17, "O4": -1.11}, "mean_basin_volumes_Å3": {"Ba": 23.8, "Sr": 15.1, "Ir": 11.3, "O": 13.6}}, "structure": {"cell": {"a": 10.307, "b": 5.952, "c": 10.828, "beta": 112.51}, "sites": [["Ba", "4i", 0.1288, 0, 0.3869], ["Ba", "4i", 0.2741, 0, 0.8498], ["Sr", "2a", 0, 0, 0], ["Ir", "2d", 0, 0.5, 0.5], ["Ir", "4i", 0.4344, 0, 0.2467], ["O", "4i", 0.2525, 0, 0.1097], ["O", "4i", 0.373, 0, 0.603], ["O", "8j", 0.0049, 0.267, 0.841], ["O", "8j", 0.1147, 0.2682, 0.6364]], "relaxed_in": "r²SCAN", "starting_structure": "a guess, made by putting other elements into another crystal's structure, and relaxing or resizing it with learned potentials"}, "ground_state": {"method": "r²SCAN", "program": "our DFT code", "energy_above_hull_meV_per_atom": 5, "magnetic_order": "antiferromagnetic"}, "notes_on_the_results": {"notes": ["The remaining notes are on the crystal's structure and ground state.", "The ground state's Fermi level lies about 0.3 eV below a gap of about 0.3 eV, with 6 holes between them for every 40 atoms.", "Spin–orbit coupling takes the ground state's density of states at the Fermi level from 0.34 to 0.45 per eV per atom."]}, "run_times": {"this_property": ["Our DFT code, r²SCAN single point with Bader charges (40 atoms, 162 k-points, spin-polarised): 3.4 min on 16 vCPUs (AMD EPYC)."]}}